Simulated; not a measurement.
{"formula": "Cu4Al", "space_group": "P2_1/m", "property": "Bader charges", "method": {"name": "r²SCAN, with Bader's analysis of the density", "program": "our DFT code", "known_error": "In our tests on over 100 crystals, our DFT code's and VASP's mean charges of an element differed by 0.01 e in the median, and by about 0.3 e at most, in perchlorates, where our DFT code's match a calculation with all the electrons."}, "notes": ["Sites are numbered by element in the order of the structure's list, and are given only where an element's atoms differ by 0.05 e or more.", "A Bader charge is not an oxidation state: in a salt it's usually smaller, and in an alloy it also counts how the atoms share the space.", "Our own script averages the atoms' charges, and gives any maximum of the density on a bond between two like atoms of a non-metal or metalloid to those atoms.", "Electrons between the atoms, as in an electride, count as an atom's unless the density has a maximum there."], "structure": {"cell": {"a": 4.434, "b": 4.19, "c": 6.798, "beta": 109.36}, "sites": [["Cu", "2e", 0.0351, 0.25, 0.4019], ["Cu", "2e", 0.2291, 0.25, 0.7989], ["Cu", "2e", 0.6336, 0.25, 0.6018], ["Cu", "2e", 0.8344, 0.25, 1.0007], ["Al", "2e", 0.4353, 0.25, 0.2025]], "relaxed_in": "r²SCAN", "starting_structure": "a guess, made by putting other elements into another crystal's structure, and relaxing or resizing it with learned potentials"}, "values": {"mean_charges_e": {"Cu": -0.41, "Al": 1.66}, "charges_of_unlike_sites_e": {"Cu1": -0.28, "Cu2": -0.39, "Cu3": -0.44, "Cu4": -0.56}, "mean_basin_volumes_Å3": {"Cu": 13.1, "Al": 7.0}}, "ground_state": {"method": "r²SCAN", "program": "our DFT code", "energy_above_hull_meV_per_atom": 1, "magnetic_order": "none"}, "run_times": {"this_property": ["Our DFT code, r²SCAN single point with Bader charges (10 atoms, 756 k-points): 23 s on 16 vCPUs (AMD EPYC)."]}}